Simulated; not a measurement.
{"reaction": "W(CH3)2F4 + Al(CH3)3 → W(CH3)3F3 + Al(CH3)2F", "what": "Exchange of ligands in the gas: F on W changes places with CH3 on the Al of Al(CH3)3.", "about": "One reaction of two uncharged molecules in the gas. The first is a precursor for atomic layer or chemical vapour deposition, a fragment of one or the product of its earlier exchanges, and the other a co-reactant, etchant, by-product or radical that it may meet. Such reactions run where doses overlap, and are only analogues of those on a surface. The reaction was listed by rule, so the same pair may react faster in another way, and its molecules may never have been made. Each is taken as a monomer, though some, such as BH3 and many of Al's, dimerise. Formulas show which atoms are joined, and no multiple bonds.", "method": {"program": "PySCF 2.15.1, in Gaussian basis sets with density fitting. Elements beyond Kr have scalar-relativistic core potentials, and lighter ones no relativity.", "search": "The learned potential OrbMol-v2 searched each molecule's shapes, conformers and spins. It sought the path from random guesses with the bonds half made, and by drawing the free molecules together, and followed each saddle down on both sides. Isomers of one complex are taken to interconvert freely.", "structures": "The lowest few forms of each molecule and the lowest path's saddles were relaxed in ωB97X-D3(BJ), in def2-TZVP with def2-SVP on C and H. So were that path's intermediates, and the reactants' complex and the deepest one where the potential binds them by over 34 kJ/mol, in one whole spin. That functional also gave the harmonic vibrations (by finite differences), the dipoles, the Mayer bond orders and the Hirshfeld charges, whose free atoms are spherical, spin-restricted Hartree–Fock ones. A structure that is marked as repeated is ωB97X-V's instead, as are its vibrations.", "energies": "Single points on those structures in def2-TZVPD, with no counterpoise correction. ωB97M-V is the main method, and each molecule has the spin that is lowest in it. Open shells are unrestricted, and so is a singlet saddle, pair's complex or molecule with a partly filled d shell, where ωB97X-D3(BJ) finds that lower. Those states were tested for stability only in that functional, from which the others start. The d⁰ molecules of Cr, Ru and Os were tested too, unless a doubt says otherwise, but are taken as open shells only where all four functionals prefer that by 8 kJ/mol or more, since exact exchange favours it. Other singlet molecules are restricted and untested. r²SCAN has no exact exchange, and usually puts barriers too low. Spin–orbit coupling is left out, but for the levels of free O, OH and halogen atoms, which are from separate first-order PBE0 runs in our DFT code.", "CCSD(T)": "On restricted Hartree–Fock orbitals with a frozen core, in def2-TZVPP, plus MP2's change on going to def2-QZVPP. It isn't extrapolated to a complete basis. Transition metals' outer s and p shells, and the d shells of Ga to Br and In to I, are correlated in these valence bases with no counterpoise correction, which overbinds their saddles and complexes (by up to 26 kJ/mol, or 39%, in a few tests in MP2).", "thermal_terms": "Ideal gases at 1 bar, of rigid rotors with unscaled harmonic vibrations, each in one conformer. The entropy of modes under about 100 cm⁻¹ is damped by Grimme's formula. All the methods share these terms.", "rates": "Transition-state theory from the free reactants over each saddle, with Eckart's tunnelling. That is in series with their meeting, as hard spheres 5 Å across, and with the products' parting, by detailed balance with such a meeting (or for a single product, with its falling apart at kT/h). They're forward rates, in the limit of high pressure, with any complex in a steady state. An error of 10 kJ/mol changes one eightfold at 300 °C. The shared entropies' error can be tenfold too, and isn't in the spread."}, "known_errors": ["Against measurements on small molecules, ωB97M-V missed three of our five marks. Its reaction enthalpies are off by 7 kJ/mol on average (8%) in 27 cases with no transition metal, which passed, and by 20 (24%) in 14 with one, which missed. Its 16 rates of abstraction are off threefold on average, which passed. Its 12 other rates are off twentyfold, and their changes between like cases by 106%, which missed. The worst are its only two of transition metals: Ti(NMe2)4 with NH3 is ten million times too slow, for no known reason, and Fe(CO)4 with H2, which changes spin, 20,000 times too fast. Its 20 activation energies are off by 7 kJ/mol (42%), which missed. In that order CCSD(T), which lacks that Ti case, is off by 6%, 16%, elevenfold, eightfold and 21%. Four more cases have no calculated rate. Nearly all the rates are of silanes and germanes, and none is of Mo, W, Ru, Rh or Ir, nor of an exchange between centres, a silylation, an addition to an oxo or a transfer of O.", "In 47 random cases with a rate, most of them small, a separate search from other random starts gave one over ten times higher in 1 (2%), by 300,000 times, and over ten times lower in 2.", "DFT refines only the potential's lowest saddle for a stage, unless that fails. "], "molecules": {"W(CH3)2F4": {"spin": "singlet", "reacting_bonds": ["W–F 1.88 Å, order 1.00"], "charges_e": ["W +0.84"], "dipole_D": 1.3, "symmetry_number": 2}, "Al(CH3)3": {"spin": "singlet", "reacting_bonds": ["Al–C 1.96 Å, order 1.05"], "dipole_D": 0.01, "symmetry_number": 6}, "W(CH3)3F3": {"spin": "singlet", "reacting_bonds": ["W–C 2.13 Å, order 1.05"], "charges_e": ["W +0.80"], "dipole_D": 2.46, "symmetry_number": 1}, "Al(CH3)2F": {"spin": "singlet", "reacting_bonds": ["Al–F 1.67 Å, order 1.06"], "charges_e": ["Al +0.65"], "dipole_D": 1.97, "symmetry_number": 2}}, "reaction_enthalpy_at_298_K_kJ_mol": {"ωB97M-V": -50.2, "PW6B95-D3(BJ)": -47.7, "PBE0-D3(BJ)": -45.9, "r²SCAN-D4": -36.6, "CCSD(T)": -59.4, "range": "22.8 kJ/mol, 48% of their mean size", "signs": "agree"}, "of_which_zero_point_kJ_mol": 5.2, "reaction_entropy_at_298_K_J_mol_K": 3.7, "ωB97M-V_reaction_free_energy_at_1_bar_kJ_mol": {"100 °C": -52.0, "200 °C": -52.9, "300 °C": -53.8, "400 °C": -54.8}, "paths": [{"whole_spin": "singlet", "tries": 152, "path": "The lowest that one search found. A lower one may exist.", "another_search": "Those tries were in two searches, and the other's path is 3.1 powers of ten slower at 300 °C in ωB97M-V.", "stages": [{"repeated": "So it was repeated in ωB97X-V, which gave any structure and vibrations here.", "no_barrier": "On the potential the free reactants can fall together into the products' complex with no barrier. ωB97X-V single points at 21 places on that approach, from +2 to -70 kJ/mol over those molecules in their lowest spins (with the zero of the first run), show none over 4 kJ/mol, though one between two of them wouldn't show, and that functional and basis tend to bind more than ωB97M-V does."}], "lowest_complexes_found": [{"what": "the products' complex", "enthalpy_over_the_free_reactants_at_298_K_kJ_mol": {"ωB97M-V": -175.4, "PW6B95-D3(BJ)": -173.6, "PBE0-D3(BJ)": -157.2, "r²SCAN-D4": -160.5, "range": "18.2 kJ/mol, 11% of their mean size", "signs": "agree"}, "entropy_at_298_K_J_mol_K": -211.5, "parting": ["W–F 2.15 Å, order 0.40", "Al–C 3.39 Å, order 0.00"], "forming": ["W–C 2.17 Å, order 1.13", "Al–F 1.81 Å, order 0.59"], "other_bonds_between_the_two": ["F–Al 1.81 Å, order 0.58"], "charge_on_the_first_reactants_atoms_e": -0.01}, {"what": "the reactants' complex", "enthalpy_over_the_free_reactants_at_298_K_kJ_mol": {"ωB97M-V": -54.7, "PW6B95-D3(BJ)": -56.8, "PBE0-D3(BJ)": -51.3, "r²SCAN-D4": -52.8, "range": "5.5 kJ/mol, 10% of their mean size", "signs": "agree"}, "entropy_at_298_K_J_mol_K": -169.9, "parting": ["W–F 2.00 Å, order 0.59", "Al–C 1.98 Å, order 1.01"], "forming": ["W–C 3.90 Å, order 0.04", "Al–F 1.97 Å, order 0.32"], "charge_on_the_first_reactants_atoms_e": 0.29}]}], "rates": {"caution": "Some of these results are doubtful; see the notes after them.", "no_saddle": "The methods enter only by the reaction's free energy, so their agreement says nothing of the rate's error.", "°C": [100, 200, 300, 400], "log10_rate_constant_cm3_per_molecule_and_s": {"hard spheres": [-9.5, -9.5, -9.4, -9.4]}, "ωB97M-V_log10_chance_per_collision": [0.0, 0.0, 0.0, 0.0], "ωB97M-V_limited_at_300_°C_by": "the reactants' meeting, so this is only a ceiling, and the need to line up can make the real rate far lower", "notes_on_the_results": {"caution": ["The other search's path has a saddle, whose enthalpy in ωB97M-V is -40 kJ/mol over the free reactants, and gives a log10 rate constant of -12.5 at 300 °C. The path here may go through as narrow a pass, whose entropy its ceiling leaves out, so the real rate may be as low as that."]}}, "doubts": ["Some of these results are doubtful; see the notes after them."], "notes_on_the_results": {"doubts": ["The other search's path has a saddle, whose enthalpy in ωB97M-V is -40 kJ/mol over the free reactants, and gives a log10 rate constant of -12.5 at 300 °C. The path here may go through as narrow a pass, whose entropy its ceiling leaves out, so the real rate may be as low as that."]}, "run_times": ["search over shapes, conformers and spins, with the learned potential OrbMol-v2, 4 runs (10 to 16 atoms): 19 to 50 s each on 4 vCPUs (AMD EPYC).", "ωB97X-D3(BJ) relaxations and vibrations, and single points in four functionals, in PySCF, 2 runs (13 to 16 atoms): 869 to 940 s each on 8 vCPUs (AMD EPYC).", "ωB97X-D3(BJ) relaxations and vibrations, and single points in four functionals, in PySCF, 2 runs (10 to 13 atoms): 127 to 320 s each on 4 vCPUs (AMD EPYC).", "search for a reaction's path, with the learned potential OrbMol-v2, 2 runs (26 atoms): 1,118 to 1,314 s each on 16 vCPUs (AMD EPYC).", "ωB97X-D3(BJ) saddle search and vibrations, and single points in four functionals, in PySCF (26 atoms): 2,514 s on 16 vCPUs (AMD EPYC).", "ωB97X-D3(BJ) relaxation of a complex, its vibrations, and single points in four functionals, in PySCF, 4 runs (26 atoms): 2,278 to 5,213 s each on 16 vCPUs (AMD EPYC, Intel Xeon).", "ωB97X-D3(BJ) single points along a path, and a saddle search from its top, in PySCF (26 atoms): 5,647 s on 16 vCPUs (AMD EPYC).", "ωB97X-V single points along a path, in PySCF (26 atoms): 1,471 s on 32 vCPUs (Intel Xeon).", "CCSD(T) in a triple-zeta basis, and MP2 in that and a quadruple-zeta one, in PySCF (13 atoms): 2,491 s on 16 vCPUs (AMD EPYC).", "CCSD(T) in a triple-zeta basis, and MP2 in that and a quadruple-zeta one, in PySCF, 2 runs (10 to 13 atoms): 176 to 398 s each on 8 vCPUs (AMD EPYC).", "CCSD(T) in a triple-zeta basis, and MP2 in that and a quadruple-zeta one, in PySCF (16 atoms): 2,450 s on 32 vCPUs (AMD EPYC)."]}